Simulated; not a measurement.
{"formula": "BaPtAl", "space_group": "Pnma", "property": "Bader charges", "method": {"name": "r²SCAN, with Bader's analysis of the density", "program": "our DFT code", "known_error": "In our tests on over 100 crystals, our DFT code's and VASP's mean charges of an element differed by 0.01 e in the median, and by about 0.3 e at most, in perchlorates, where our DFT code's match a calculation with all the electrons."}, "notes": ["A Bader charge is not an oxidation state: in a salt it's usually smaller, and in an alloy it also counts how the atoms share the space.", "Our own script averages the atoms' charges, and gives any maximum of the density on a bond between two like atoms of a non-metal or metalloid to those atoms.", "Electrons between the atoms, as in an electride, count as an atom's unless the density has a maximum there.", "The values leave out spin–orbit coupling."], "caution": "The crystal's structure or ground state is in some doubt; see the notes after the results.", "values": {"mean_charges_e": {"Ba": 1.23, "Pt": -2.6, "Al": 1.37}, "mean_basin_volumes_Å3": {"Ba": 28.5, "Pt": 39.2, "Al": 14.0}}, "structure": {"cell": {"a": 7.685, "b": 4.227, "c": 10.06}, "sites": [["Ba", "4c", 0.0333, 0.25, 0.1836], ["Pt", "4c", 0.3016, 0.25, 0.9209], ["Al", "4c", 0.1205, 0.25, 0.5321]], "relaxed_in": "r²SCAN", "starting_structure": "a guess, made by putting other elements into a known structure and scaling its cell"}, "ground_state": {"method": "r²SCAN", "program": "our DFT code", "energy_above_hull_meV_per_atom": 87, "magnetic_order": "none"}, "notes_on_the_results": {"notes": ["The remaining notes are on the crystal's structure and ground state.", "The crystal's relaxation moved far from the starting structure.", "The crystal lies 87 meV per atom above another structure of this formula, one built by analogy with a form of BaPtGa, in space group P2_13."]}, "run_times": {"this_property": ["Our DFT code, r²SCAN single point with Bader charges (12 atoms, 270 k-points): 22 s on 16 vCPUs (Intel Xeon)."]}}